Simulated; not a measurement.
{"formula": "La8Ni2Rh", "space_group": "C2/m", "property": "Bader charges", "method": {"name": "r²SCAN, with Bader's analysis of the density", "program": "our DFT code", "known_error": "In our tests on over 100 crystals, our DFT code's and VASP's mean charges of an element differed by 0.01 e in the median, and by about 0.3 e at most, in perchlorates, where our DFT code's match a calculation with all the electrons."}, "notes": ["Sites are numbered by element in the order of the structure's list, and are given only where an element's atoms differ by 0.05 e or more.", "A Bader charge is not an oxidation state: in a salt it's usually smaller, and in an alloy it also counts how the atoms share the space.", "Our own script averages the atoms' charges, and gives any maximum of the density on a bond between two like atoms of a non-metal or metalloid to those atoms."], "caution": "Some of these results are doubtful; see the notes after them.", "structure": {"cell": {"a": 19.227, "b": 3.927, "c": 9.217, "beta": 94.51}, "sites": [["La", "4i", 0.099, 0, 0.5459], ["La", "4i", 0.1556, 0, 0.9617], ["La", "4i", 0.2745, 0, 0.6699], ["La", "4i", 0.4867, 0, 0.7885], ["Rh", "2a", 0, 0, 0], ["Ni", "4i", 0.3306, 0, 0.2678]], "relaxed_in": "r²SCAN", "starting_structure": "a guess, made by putting other elements into a known structure and scaling its cell"}, "values": {"mean_charges_e": null}, "ground_state": {"method": "r²SCAN", "program": "our DFT code", "energy_above_hull_meV_per_atom": 39, "magnetic_order": "ferromagnetic", "kind_of_order_is_decided_in_this_method": false}, "notes_on_the_results": {"notes": ["A run for this analysis departs from the ground state's: a moment differs by 0.74 μB. So one of the two isn't converged, or they are in different states. For that reason its figures, which follow, don't count as the crystal's values.", "Bader charges, in e, as each element's mean: La +0.64, Rh −1.79 and Ni −1.67.", "Where an element's atoms differ, their charges by site are: La1 +0.36, La2 +0.95, La3 +0.45 and La4 +0.81.", "The atoms' regions have mean volumes, in Å³, of: La 32.7, Rh 30.7 and Ni 27.1.", "The remaining notes are on the crystal's structure and ground state.", "The magnetic order is undecided, since the lowest states are too close to rank with confidence. DFT often gives a metal weak moments that the real one lacks, so this one's may not be real."]}, "run_times": {"this_property": ["Our DFT code, r²SCAN single point with Bader charges (11 atoms, 270 k-points, spin-polarised): 3.2 min on 16 vCPUs (AMD EPYC)."]}}